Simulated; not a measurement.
{"material": "P-3m1 Rb₂PtC₂(10-10) on Pm-3m SrTiO₃(110)", "family": "junctions of semiconductors and insulators", "design": {"substrate": "SrTiO3", "film": "Rb2PtC2", "fit": 1}, "method": "One abrupt interface between two stoichiometric slabs in vacuum, at 0 K, with the film strained to the substrate. Indices are on the axes of each space group's standard setting. Each crystal was relaxed beforehand in r²SCAN+rVV10 in VASP. The learned potential PET-MAD ranked its faces and endings, and with D3 chose the arrangement, and but for magnetic metals and some other magnets set the film's thinning and inner displacements and each slab's far face, which DFT holds as they are. r²SCAN+rVV10 in our DFT code (PAW, 480 eV, dipole correction) relaxed up to 6 Å on each side of the interface, and the same atoms of each slab alone, for up to three pairs of endings. The values are those of the pair with the highest work of separation less the cost of its two cuts, which is the potential's less what the bare slabs gain in DFT. Band edges are those of the unstrained bulk crystals in HSE06, plus any spin–orbit shift from r²SCAN in VASP, lined up by the atoms' potentials in each slab's middle, and followed to the interface along any field there.", "check_against_measurements": {"summary": "The valence offsets were compared with published measurements on 103 pairs, whatever face was measured, and the conduction offsets on 40, many of them derived from measured gaps. They were 0.91 and 0.93 eV off (root mean square). Half of the valence offsets were within 0.38 eV, but 19 missed by over 1 eV, and the worst by 3.9 eV. Sorted afterwards, those with a face that is said to be made neutral by a partly filled plane, or with a warning of a field, did no better than predicting no change, and those with a gap of over 6 eV were about 1.2 eV off. The work and the dipole are unchecked. About a fifth of the library was added after this comparison: most of its magnets, ordered alloys and semimetals, every crystal of over 24 atoms, and those with Pr, Nd or a noble gas.", "properties": {"valence offset": {"bar": "missed, with a mean error in a change of 0.92 eV, against a bar of 0.35 and 1.76 for predicting no change", "least_change_taken_as_resolved": "0.95 eV"}, "conduction offset": {"bar": "missed, with a mean error in a change of 0.70 eV, against a bar of 0.35 and 1.42 for predicting no change", "least_change_taken_as_resolved": "0.95 eV"}}}, "warnings": ["Nothing tests how far the two crystals would react in time, or whether this interface could be grown. Other faces, endings or oxygen contents can give very different values."], "caution": "Some of these results are doubtful; see the notes after them.", "substrate": {"formula": "SrTiO3", "space_group": "Pm-3m", "lattice_lengths_A": [3.902, 3.902, 3.902], "face": "(110)", "cells_in_the_ending": 1, "outer_planes_before_relaxing": "O, SrTiO at 1.4 Å, O₂ at 2.8 Å (the cut goes through a plane of O₂, and leaves it partly filled, with O)", "on_the_relaxed_bare_face": "each element's outermost atom lies at a depth of 0.0 Å for O, 1.0 Å for Ti and 1.0 Å for Sr", "hse06_gap_eV": 3.34, "r2scan_rvv10_gap_without_spin_orbit_coupling_eV": 2.27, "spin_orbit_coupling_included": true, "bare_ionisation_energy_eV": 7.16, "bare_electron_affinity_eV": 3.82}, "film": {"formula": "Rb2PtC2", "space_group": "P-3m1", "lattice_lengths_A": [5.352, 5.352, 5.191], "face": "(10-10)", "cells_in_the_ending": 1, "outer_planes_before_relaxing": "Rb, PtC₂ at 1.5 Å", "on_the_relaxed_bare_face": "each element's outermost atom lies at a depth of 0.0 Å for Rb, 1.3 Å for C and 1.3 Å for Pt", "note": "The lattice lengths are the unstrained crystal's, and the bare levels the strained film's.", "hse06_gap_eV": 1.49, "r2scan_rvv10_gap_without_spin_orbit_coupling_eV": 1.19, "spin_orbit_coupling_included": true, "bare_ionisation_energy_eV": 2.09, "bare_electron_affinity_eV": 0.6}, "fit": "3 cells of Rb₂PtC₂(10-10) on 4 of SrTiO₃(110), with [1-210] along [1-10], in 86.1 Å² and 215 atoms; the film is strained by +3.1% and +0.2% in the plane and −1.7% along its normal", "values": {"valence_offset_eV": 3.14, "conduction_offset_eV": 1.29, "work_of_separation_J_per_m2": 0.51, "shortest_distance_across_A": 2.68, "interface_dipole_eV": -1.93, "alignment": "staggered (type II), with the lower conduction edge in SrTiO₃ and the higher valence edge in Rb₂PtC₂"}, "standard_errors": {"valence_offset_eV": 0.2, "conduction_offset_eV": 0.2, "interface_dipole_eV": 0.2}, "definitions": {"valence_offset_eV": "The film's valence edge less the substrate's.", "conduction_offset_eV": "The film's conduction edge less the substrate's.", "work_of_separation_J_per_m2": "The energy to part the interface into two relaxed slabs, with the film still strained.", "shortest_distance_across_A": "The shortest distance between an atom of the substrate and one of the film.", "interface_dipole_eV": "How far joining raises the film's levels against the substrate's, from where a common vacuum level puts them.", "standard_errors": "Rough allowances for tied endings, a field in a slab, charge in r²SCAN's bands or a semimetal's gap on the k-mesh. They aren't statistical, and leave out the method's own error."}, "search": ["the learned potential PET-MAD, with D3's dispersion, relaxed 32 placings, and has a work of separation of 0.59 J/m² for this one", "SrTiO₃ ends, before relaxing and in one cell of its face, in O, SrTiO at 1.4 Å, O₂ at 2.8 Å (the cut goes through a plane of O₂, and leaves it partly filled, with O)", "Rb₂PtC₂ ends, before relaxing and in one cell of its face, in Rb, PtC₂ at 1.5 Å"], "other_endings": [], "bonding": "shortest distance across 2.68 Å (Rb–O, the film's atom first); contacts within 1.17 times their covalent radii and 0.7 Å of both atoms' shortest: Rb–O 10.4 per nm² at 2.68–3.09 Å, C–Sr 1.2 per nm² at 2.97 Å, Pt–Sr 1.2 per nm² at 3.07 Å", "structure": {"cell_A": [[0.0, 5.518, 0.0], [-15.608, 0.0, 0.0], [0.0, 0.0, 56.0]], "symbols": "O Sr Ti O O O Sr Ti O O O Sr Ti O O O Sr Ti O O O Sr Ti O O O Sr Ti O O O Sr Ti O O O Sr Ti O O O Sr Ti O O O Sr Ti O O O Sr Ti O O O Sr Ti O O O Sr Ti O O O Sr Ti O O O Sr Ti O O O Sr Ti O O O Sr Ti O O O Sr Ti O O O Sr Ti O O O Sr Ti O O O Sr Ti O O O Sr Ti O O O Sr Ti O O O Sr Ti O O O Sr Ti O O O Sr Ti O O O Sr Ti O O O Sr Ti O O Rb Pt C C Rb Rb Pt C C Rb Rb Pt C C Rb Rb Pt C C Rb Rb Pt C C Rb Rb Pt C C Rb Rb Pt C C Rb Rb Pt C C Rb Rb Pt C C Rb Rb Pt C C Rb Rb Pt C C Rb Rb Pt C C Rb Rb Pt C C Rb Rb Pt C C Rb Rb Pt C C Rb", "substrate_atoms": 140, "positions_from_the_learned_potential_A": [[-9.75, 4.44, 7.12], [-11.7, 0.07, 8.2], [-9.75, 3.03, 8.15], [-11.7, 2.6, 8.02], [-9.75, 1.2, 9.44], [-9.76, 3.96, 9.7], [-11.7, 2.79, 10.97], [-9.75, 0.07, 10.92], [-11.71, 5.5, 10.93], [-9.76, 4.14, 12.32], [-9.76, 1.38, 12.32], [-11.71, 0.0, 13.7], [-9.76, 2.76, 13.7], [-11.71, 2.76, 13.7], [-9.76, 1.38, 15.07], [-9.76, 4.14, 15.07], [-11.71, 2.76, 16.45], [-9.76, 0.0, 16.45], [-11.71, 0.0, 16.45], [-9.76, 4.14, 17.83], [-9.76, 1.38, 17.83], [-11.71, 0.0, 19.21], [-9.76, 2.76, 19.21], [-11.71, 2.76, 19.21], [-9.76, 1.42, 20.71], [-9.75, 4.18, 20.54], [-11.71, 2.78, 21.9], [-9.77, 0.03, 22.0], [-11.71, 5.43, 22.03], [-9.68, 3.84, 23.14], [-9.77, 1.06, 23.6], [-11.69, 5.51, 24.97], [-9.76, 2.88, 24.64], [-11.7, 2.58, 24.76], [-9.72, 4.24, 25.78], [-5.85, 4.44, 7.12], [-7.8, 0.07, 8.2], [-5.85, 3.03, 8.15], [-7.8, 2.6, 8.02], [-5.85, 1.2, 9.44], [-5.85, 3.96, 9.7], [-7.8, 2.79, 10.97], [-5.85, 0.07, 10.92], [-7.8, 5.5, 10.93], [-5.85, 4.14, 12.32], [-5.85, 1.38, 12.32], [-7.8, 0.0, 13.7], [-5.85, 2.76, 13.7], [-7.8, 2.76, 13.7], [-5.85, 1.38, 15.07], [-5.85, 4.14, 15.07], [-7.8, 2.76, 16.45], [-5.85, 0.0, 16.45], [-7.8, 0.0, 16.45], [-5.85, 4.14, 17.83], [-5.85, 1.38, 17.83], [-7.8, 0.0, 19.21], [-5.85, 2.76, 19.21], [-7.8, 2.76, 19.21], [-5.83, 1.4, 20.68], [-5.86, 4.15, 20.58], [-7.78, 2.77, 21.87], [-5.86, 0.03, 21.98], [-7.79, 5.49, 22.01], [-5.85, 3.89, 23.24], [-5.83, 1.11, 23.55], [-7.79, 5.48, 24.69], [-5.86, 2.88, 24.72], [-7.79, 2.47, 24.91], [-5.86, 4.21, 25.9], [-1.95, 4.44, 7.12], [-3.9, 0.07, 8.2], [-1.95, 3.03, 8.15], [-3.9, 2.6, 8.02], [-1.95, 1.2, 9.44], [-1.95, 3.96, 9.7], [-3.9, 2.79, 10.97], [-1.95, 0.07, 10.92], [-3.9, 5.5, 10.93], [-1.95, 4.14, 12.32], [-1.95, 1.38, 12.32], [-3.9, 0.0, 13.7], [-1.95, 2.76, 13.7], [-3.9, 2.76, 13.7], [-1.95, 1.38, 15.07], [-1.95, 4.14, 15.07], [-3.9, 2.76, 16.45], [-1.95, 0.0, 16.45], [-3.9, 0.0, 16.45], [-1.95, 4.14, 17.83], [-1.95, 1.38, 17.83], [-3.9, 0.0, 19.21], [-1.95, 2.76, 19.21], [-3.9, 2.76, 19.21], [-1.96, 1.4, 20.69], [-1.94, 4.15, 20.58], [-3.9, 2.77, 21.9], [-1.95, 0.03, 21.99], [-3.9, 5.44, 22.01], [-1.95, 3.89, 23.24], [-1.97, 1.11, 23.56], [-3.9, 5.47, 24.68], [-1.94, 2.88, 24.73], [-3.9, 2.48, 24.96], [-1.95, 4.2, 25.91], [-13.65, 4.44, 7.12], [-15.61, 0.07, 8.2], [-13.66, 3.03, 8.15], [-15.61, 2.6, 8.02], [-13.66, 1.2, 9.44], [-13.66, 3.96, 9.7], [-15.61, 2.79, 10.97], [-13.66, 0.07, 10.92], [-15.61, 5.5, 10.93], [-13.66, 4.14, 12.32], [-13.66, 1.38, 12.32], [0.0, 0.0, 13.7], [-13.66, 2.76, 13.7], [0.0, 2.76, 13.7], [-13.66, 1.38, 15.07], [-13.66, 4.14, 15.07], [0.0, 2.76, 16.45], [-13.66, 0.0, 16.45], [0.0, 0.0, 16.45], [-13.66, 4.14, 17.83], [-13.66, 1.38, 17.83], [0.0, 0.0, 19.21], [-13.66, 2.76, 19.21], [0.0, 2.76, 19.21], [-13.65, 1.42, 20.72], [-13.66, 4.18, 20.54], [-0.02, 2.77, 21.87], [-13.65, 0.03, 22.0], [-0.01, 5.48, 22.02], [-13.73, 3.84, 23.14], [-13.65, 1.06, 23.61], [-0.02, 5.48, 24.72], [-13.65, 2.88, 24.64], [-0.01, 2.48, 24.92], [-13.67, 4.24, 25.79], [-6.7, 3.46, 48.88], [-4.86, 0.69, 47.53], [-8.09, 0.69, 47.52], [-6.83, 0.7, 47.51], [-8.92, 3.45, 45.99], [-6.63, 0.68, 44.5], [-5.26, 3.44, 43.01], [-8.49, 3.43, 43.01], [-7.23, 3.44, 43.02], [-9.02, 0.67, 41.52], [-6.69, 3.44, 39.96], [-5.26, 0.68, 38.46], [-8.49, 0.68, 38.45], [-7.23, 0.68, 38.47], [-9.02, 3.43, 36.96], [-6.69, 0.68, 35.4], [-5.26, 3.44, 33.9], [-8.49, 3.43, 33.9], [-7.23, 3.44, 33.91], [-9.16, 0.68, 32.35], [-6.7, 3.42, 30.93], [-5.45, 0.66, 29.49], [-8.69, 0.63, 29.37], [-7.42, 0.64, 29.45], [-8.39, 3.38, 27.94], [-11.91, 3.46, 48.88], [-10.06, 0.69, 47.53], [-13.3, 0.69, 47.52], [-12.03, 0.7, 47.51], [-14.13, 3.45, 45.99], [-11.83, 0.68, 44.5], [-10.46, 3.44, 43.01], [-13.69, 3.43, 43.01], [-12.43, 3.44, 43.02], [-14.23, 0.67, 41.52], [-11.9, 3.44, 39.96], [-10.46, 0.68, 38.46], [-13.69, 0.68, 38.45], [-12.43, 0.68, 38.47], [-14.23, 3.43, 36.96], [-11.9, 0.68, 35.4], [-10.46, 3.44, 33.9], [-13.69, 3.43, 33.9], [-12.43, 3.44, 33.91], [-14.21, 0.68, 32.38], [-12.02, 3.42, 30.59], [-10.65, 0.66, 29.29], [-13.89, 0.65, 29.35], [-12.62, 0.66, 29.27], [-15.13, 3.39, 27.88], [-1.5, 3.46, 48.88], [-15.26, 0.69, 47.53], [-2.89, 0.69, 47.52], [-1.62, 0.7, 47.51], [-3.72, 3.45, 45.99], [-1.43, 0.68, 44.5], [-0.05, 3.44, 43.01], [-3.28, 3.43, 43.01], [-2.03, 3.44, 43.02], [-3.82, 0.67, 41.52], [-1.49, 3.44, 39.96], [-0.05, 0.68, 38.46], [-3.28, 0.68, 38.45], [-2.03, 0.68, 38.47], [-3.82, 3.43, 36.96], [-1.49, 0.68, 35.4], [-0.05, 3.44, 33.9], [-3.28, 3.43, 33.9], [-2.03, 3.44, 33.91], [-3.87, 0.68, 32.46], [-1.68, 3.42, 30.89], [-0.25, 0.65, 29.46], [-3.49, 0.68, 29.47], [-2.22, 0.67, 29.48], [-3.96, 3.44, 27.87]], "relaxed_positions_A": [[-9.75, 4.44, 7.12], [-11.7, 0.07, 8.2], [-9.75, 3.03, 8.15], [-11.7, 2.6, 8.02], [-9.75, 1.2, 9.44], [-9.76, 3.96, 9.7], [-11.7, 2.79, 10.97], [-9.75, 0.07, 10.92], [-11.71, 5.5, 10.93], [-9.76, 4.14, 12.32], [-9.76, 1.38, 12.32], [-11.71, 0.0, 13.7], [-9.76, 2.76, 13.7], [-11.71, 2.76, 13.7], [-9.76, 1.38, 15.07], [-9.76, 4.14, 15.07], [-11.71, 2.76, 16.45], [-9.76, 0.0, 16.45], [-11.71, 0.0, 16.45], [-9.76, 4.14, 17.83], [-9.76, 1.38, 17.83], [-11.71, 0.0, 19.21], [-9.76, 2.76, 19.21], [-11.71, 2.76, 19.21], [-9.74, 1.39, 20.66], [-9.73, 4.14, 20.53], [-11.7, 2.75, 21.89], [-9.81, 0.04, 22.01], [-11.71, 5.46, 21.85], [-9.75, 3.89, 23.16], [-9.77, 1.16, 23.48], [-11.72, 5.62, 26.15], [-9.83, 2.92, 24.66], [-11.71, 2.48, 24.94], [-9.74, 4.29, 25.8], [-5.85, 4.44, 7.12], [-7.8, 0.07, 8.2], [-5.85, 3.03, 8.15], [-7.8, 2.6, 8.02], [-5.85, 1.2, 9.44], [-5.85, 3.96, 9.7], [-7.8, 2.79, 10.97], [-5.85, 0.07, 10.92], [-7.8, 5.5, 10.93], [-5.85, 4.14, 12.32], [-5.85, 1.38, 12.32], [-7.8, 0.0, 13.7], [-5.85, 2.76, 13.7], [-7.8, 2.76, 13.7], [-5.85, 1.38, 15.07], [-5.85, 4.14, 15.07], [-7.8, 2.76, 16.45], [-5.85, 0.0, 16.45], [-7.8, 0.0, 16.45], [-5.85, 4.14, 17.83], [-5.85, 1.38, 17.83], [-7.8, 0.0, 19.21], [-5.85, 2.76, 19.21], [-7.8, 2.76, 19.21], [-5.84, 1.4, 20.68], [-5.84, 4.16, 20.55], [-7.83, 2.75, 21.89], [-5.87, 0.02, 21.98], [-7.79, 5.46, 22.0], [-5.86, 3.88, 23.2], [-5.85, 1.11, 23.55], [-7.84, 5.51, 24.66], [-5.88, 2.88, 24.7], [-7.84, 2.51, 24.87], [-5.88, 4.23, 25.85], [-1.95, 4.44, 7.12], [-3.9, 0.07, 8.2], [-1.95, 3.03, 8.15], [-3.9, 2.6, 8.02], [-1.95, 1.2, 9.44], [-1.95, 3.96, 9.7], [-3.9, 2.79, 10.97], [-1.95, 0.07, 10.92], [-3.9, 5.5, 10.93], [-1.95, 4.14, 12.32], [-1.95, 1.38, 12.32], [-3.9, 0.0, 13.7], [-1.95, 2.76, 13.7], [-3.9, 2.76, 13.7], [-1.95, 1.38, 15.07], [-1.95, 4.14, 15.07], [-3.9, 2.76, 16.45], [-1.95, 0.0, 16.45], [-3.9, 0.0, 16.45], [-1.95, 4.14, 17.83], [-1.95, 1.38, 17.83], [-3.9, 0.0, 19.21], [-1.95, 2.76, 19.21], [-3.9, 2.76, 19.21], [-1.96, 1.4, 20.68], [-1.96, 4.16, 20.55], [-3.91, 2.75, 21.92], [-1.94, 0.02, 21.98], [-3.9, 5.45, 22.01], [-1.94, 3.88, 23.2], [-1.96, 1.11, 23.56], [-3.91, 5.49, 24.71], [-1.93, 2.88, 24.69], [-3.9, 2.52, 24.89], [-1.92, 4.22, 25.85], [-13.65, 4.44, 7.12], [-15.61, 0.07, 8.2], [-13.66, 3.03, 8.15], [-15.61, 2.6, 8.02], [-13.66, 1.2, 9.44], [-13.66, 3.96, 9.7], [-15.61, 2.79, 10.97], [-13.66, 0.07, 10.92], [-15.61, 5.5, 10.93], [-13.66, 4.14, 12.32], [-13.66, 1.38, 12.32], [0.0, 0.0, 13.7], [-13.66, 2.76, 13.7], [0.0, 2.76, 13.7], [-13.66, 1.38, 15.07], [-13.66, 4.14, 15.07], [0.0, 2.76, 16.45], [-13.66, 0.0, 16.45], [0.0, 0.0, 16.45], [-13.66, 4.14, 17.83], [-13.66, 1.38, 17.83], [0.0, 0.0, 19.21], [-13.66, 2.76, 19.21], [0.0, 2.76, 19.21], [-13.68, 1.39, 20.66], [-13.68, 4.14, 20.53], [0.03, 2.76, 21.89], [-13.6, 0.04, 22.01], [-0.01, 5.46, 22.0], [-13.67, 3.89, 23.15], [-13.64, 1.16, 23.49], [0.03, 5.51, 24.66], [-13.59, 2.92, 24.65], [0.03, 2.51, 24.86], [-13.68, 4.28, 25.8], [-6.75, 3.53, 48.7], [-4.9, 0.76, 47.35], [-8.14, 0.76, 47.34], [-6.87, 0.77, 47.33], [-8.97, 3.52, 45.81], [-6.67, 0.75, 44.32], [-5.3, 3.5, 42.83], [-8.53, 3.5, 42.83], [-7.27, 3.51, 42.84], [-9.07, 0.74, 41.34], [-6.74, 3.51, 39.78], [-5.3, 0.75, 38.28], [-8.53, 0.74, 38.27], [-7.27, 0.75, 38.29], [-9.07, 3.5, 36.78], [-6.74, 0.75, 35.22], [-5.3, 3.5, 33.72], [-8.53, 3.5, 33.72], [-7.27, 3.51, 33.73], [-9.16, 0.74, 32.15], [-6.73, 3.52, 30.8], [-5.46, 0.77, 29.23], [-8.68, 0.75, 29.09], [-7.42, 0.75, 29.19], [-8.06, 3.48, 27.75], [-11.95, 3.53, 48.7], [-10.1, 0.76, 47.35], [-13.34, 0.76, 47.34], [-12.07, 0.77, 47.33], [-14.17, 3.52, 45.81], [-11.87, 0.75, 44.32], [-10.5, 3.5, 42.83], [-13.73, 3.5, 42.83], [-12.47, 3.51, 42.84], [-14.27, 0.74, 41.34], [-11.94, 3.51, 39.78], [-10.5, 0.75, 38.28], [-13.73, 0.74, 38.27], [-12.47, 0.75, 38.29], [-14.27, 3.5, 36.78], [-11.94, 0.75, 35.22], [-10.5, 3.5, 33.72], [-13.73, 3.5, 33.72], [-12.47, 3.51, 33.73], [-14.23, 0.74, 32.18], [-12.08, 3.5, 30.39], [-10.64, 0.76, 28.95], [-13.89, 0.74, 29.02], [-12.62, 0.76, 28.9], [-15.35, 3.47, 27.74], [-1.54, 3.53, 48.7], [-15.31, 0.76, 47.35], [-2.94, 0.76, 47.34], [-1.67, 0.77, 47.33], [-3.76, 3.52, 45.81], [-1.47, 0.75, 44.32], [-0.1, 3.5, 42.83], [-3.33, 3.5, 42.83], [-2.07, 3.51, 42.84], [-3.86, 0.74, 41.34], [-1.53, 3.51, 39.78], [-0.1, 0.75, 38.28], [-3.33, 0.74, 38.27], [-2.07, 0.75, 38.29], [-3.86, 3.5, 36.78], [-1.53, 0.75, 35.22], [-0.1, 3.5, 33.72], [-3.33, 3.5, 33.72], [-2.07, 3.51, 33.73], [-3.87, 0.75, 32.28], [-1.72, 3.5, 30.76], [-0.25, 0.73, 29.22], [-3.49, 0.76, 29.25], [-2.22, 0.75, 29.27], [-3.9, 3.52, 27.81]], "largest_force_eV_per_A": 0.047}, "notes_on_the_results": {"warnings": ["SrTiO₃'s bare levels, and so the dipole, are those of its partly filled plane, and may be far from a real surface's. So may the line-up, where the crystals hardly bond.", "The slab of Rb₂PtC₂ carries a field, by which its levels are put 0.14 eV higher at the interface than in its middle. The values are less sure for that.", "In r²SCAN's narrower gaps the two crystals' bands overlap, so charge that passes between them may make the offsets too small.", "The joined cell has rearranged, moving an atom of Sr in SrTiO₃ by 1.4 Å, and another search could end elsewhere."]}, "run_times": ["structure search with the learned potential PET-MAD and D3 (215 atoms): 344 s on 16 vCPUs (AMD EPYC).", "r²SCAN+rVV10 potentials and edges of a bulk crystal in our DFT code, 2 runs (5 atoms): 4 s each on 16 vCPUs (AMD EPYC).", "HSE06 band edges of a bulk crystal in our DFT code, 2 runs (5 atoms): 5 to 6 s each on 16 vCPUs (AMD EPYC, Intel Xeon).", "r²SCAN+rVV10 relaxation of a slab in our DFT code, 3 runs (75 to 215 atoms): 96 to 4,107 s each on 16 vCPUs (Intel Xeon).", "r²SCAN+rVV10 single point of a slab in our DFT code, 3 runs (75 to 215 atoms): 58 to 373 s each on 16 vCPUs (AMD EPYC, Intel Xeon)."]}